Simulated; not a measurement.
{"material": "Fm-3m NdSb(100) on P4/nmm BaHI(001)", "family": "metals on semiconductors and insulators", "design": {"substrate": "BaHI", "film": "NdSb", "fit": 1}, "method": "One abrupt interface between two stoichiometric slabs in vacuum, at 0 K, with the film strained to the substrate. Indices are on the axes of each space group's standard setting. Each crystal was relaxed beforehand in r²SCAN+rVV10 in VASP. The learned potential PET-MAD ranked its faces and endings, and with D3 chose the arrangement, and but for magnetic metals and some other magnets set the film's thinning and inner displacements and each slab's far face, which DFT holds as they are. r²SCAN+rVV10 in our DFT code (PAW, 480 eV, dipole correction) relaxed up to 6 Å on each side of the interface, and the same atoms of each slab alone, for up to three pairs of endings. The values are those of the pair with the highest work of separation less the cost of its two cuts, which is the potential's less what the bare slabs gain in DFT. Band edges are those of the unstrained bulk crystals in HSE06, plus any spin–orbit shift from r²SCAN in VASP, lined up by the atoms' potentials in each slab's middle, and followed to the interface along any field there.", "check_against_measurements": {"summary": "The barriers were compared with published measurements on 249 pairs, whatever face was measured and with a pair's two barriers related by its measured gap, and were 0.45 eV off for electrons and 0.53 for holes (root mean square), with the largest misses on wide gaps. Their differences between two substrates under one metal beat predicting none, though for electrons only narrowly without the gaps of over 5 eV, but those between two metals on one substrate didn't: they were 0.44 eV off against 0.38, though 70% of those measured at 0.2 eV or more had the right sign. The works were compared with those of 62 pairs, mostly from liquid drops on ceramics or glass and then raised by 28% (the median by which the solid metals' calculated surface energies exceed their liquids' measured surface tensions), and were 0.76 J/m² too high on average, most of all on nitrides, SiC and diamond, and their differences were worse than predicting none (1.04 against 0.54 J/m²). The dipole is unchecked. Where two metals' barriers were calculated to differ by 0.65 eV or more, the measured difference was typically a third of that, so a ranking of metals is the calculation's, and may not hold in real contacts. The 25 electron barriers that were calculated at 0.6 eV or less, with 1.5 eV or more for holes, were 0.5 eV too low on average. About a fifth of the library was added after this comparison: most of its magnets, ordered alloys and semimetals, every crystal of over 24 atoms, and those with Pr, Nd or a noble gas. Eleven electron barriers with those metals, seven of them Cr's, were then 0.77 eV off, or 0.43 without Cr on BN, which was 2.2 eV too low. Three more were stopped unfinished.", "properties": {"electron barrier": {"bar": "missed, with an error in a change of substrate of 0.63 eV, against a bar of 0.40 and 1.31 for predicting no change", "least_change_taken_as_resolved": "0.65 eV"}, "hole barrier": {"bar": "missed, with an error in a change of substrate of 0.80 eV, against a bar of 0.40 and 1.71 for predicting no change", "least_change_taken_as_resolved": "0.8 eV"}}, "failed": {"a barrier's change between two metals on one substrate": "an error of 0.44 eV, against a bar of 0.40 and 0.38 for predicting no change", "work of separation": "an error in a change of 1.04 J/m², against a bar of 0.45 and 0.54 for predicting no change"}}, "known_limit": "Against measurements of liquid metals on crystals with a gap, this method's works of separation did worse than predicting no change. They are those of ideal, clean faces, and can be many times the measured ones, above all on diamond, SiC and nitrides.", "warnings": ["The 4f electrons of Nd are held in the core, as for a trivalent atom, by pslibrary's PAW files with an added f projector that was set by agreement with VASP.", "Nothing tests how far the two crystals would react in time, or whether this interface could be grown. Other faces, endings or oxygen contents can give very different values."], "caution": "Some of these results are doubtful; see the notes after them.", "substrate": {"formula": "BaHI", "space_group": "P4/nmm", "lattice_lengths_A": [4.715, 4.715, 7.7], "face": "(001)", "cells_in_the_ending": 1, "outer_planes_before_relaxing": "I, Ba at 1.3 Å, H₂ at 2.6 Å", "on_the_relaxed_bare_face": "each element's outermost atom lies at a depth of 0.0 Å for I, 1.4 Å for Ba and 2.7 Å for H", "hse06_gap_eV": 3.49, "r2scan_rvv10_gap_without_spin_orbit_coupling_eV": 3.06, "spin_orbit_coupling_included": true, "bare_ionisation_energy_eV": 6.23, "bare_electron_affinity_eV": 2.73}, "film": {"formula": "NdSb", "space_group": "Fm-3m", "lattice_lengths_A": [6.386, 6.386, 6.386], "face": "(100)", "cells_in_the_ending": 1, "outer_planes_before_relaxing": "NdSb, NdSb at 3.2 Å", "on_the_relaxed_bare_face": "each element's outermost atom lies at a depth of 0.0 Å for Sb and 0.2 Å for Nd", "note": "The lattice lengths are the unstrained crystal's, and the bare levels the strained film's.", "bare_work_function_eV": 4.02}, "fit": "1 cell of NdSb(100) on 1 of BaHI(001), with [01-1] along [100], in 22.2 Å² and 26 atoms; the film is strained by +4.4% and +4.4% in the plane and −1.0% along its normal", "values": {"electron_barrier_eV": 1.39, "hole_barrier_eV": 2.1, "work_of_separation_J_per_m2": 0.6, "shortest_distance_across_A": 3.22, "interface_dipole_eV": -0.1}, "standard_errors": {}, "definitions": {"electron_barrier_eV": "The substrate's conduction edge less the Fermi level.", "hole_barrier_eV": "The Fermi level less the substrate's valence edge.", "work_of_separation_J_per_m2": "The energy to part the interface into two relaxed slabs, with the film still strained.", "shortest_distance_across_A": "The shortest distance between an atom of the substrate and one of the film.", "interface_dipole_eV": "How far joining raises the film's levels against the substrate's, from where a common vacuum level puts them."}, "search": ["the learned potential PET-MAD, with D3's dispersion, relaxed 32 placings, and has a work of separation of 0.55 J/m² for this one", "BaHI ends, before relaxing and in one cell of its face, in I, Ba at 1.3 Å, H₂ at 2.6 Å", "NdSb ends, before relaxing and in one cell of its face, in NdSb, NdSb at 3.2 Å", "the potential has no spin, and was given La in place of Nd"], "other_endings": [], "bonding": "shortest distance across 3.22 Å (Nd–I, the film's atom first); contacts within 1.17 times their covalent radii and 0.7 Å of both atoms' shortest: Nd–I 4.5 per nm² at 3.22 Å, Sb–Ba 4.5 per nm² at 4.12 Å", "structure": {"cell_A": [[4.715, 0.0, 0.0], [0.0, 4.715, 0.0], [0.0, 0.0, 48.0]], "symbols": "I Ba H H Ba I I Ba H H Ba I I Ba H H Ba I Nd Sb Nd Sb Nd Sb Nd Sb", "substrate_atoms": 18, "positions_from_the_learned_potential_A": [[2.36, 0.0, 7.3], [4.71, 2.36, 8.71], [0.0, 4.71, 10.01], [2.35, 2.35, 10.01], [2.35, 0.0, 11.34], [0.0, 2.36, 12.6], [2.36, 0.0, 15.05], [0.0, 2.36, 16.34], [0.0, 0.0, 17.68], [2.36, 2.36, 17.68], [2.36, 0.0, 19.01], [0.0, 2.36, 20.3], [2.36, 0.0, 22.75], [0.0, 2.36, 24.01], [0.0, 4.71, 25.35], [2.36, 2.35, 25.35], [2.36, 0.0, 26.7], [0.0, 2.36, 27.77], [2.39, 4.71, 40.53], [0.02, 2.34, 40.7], [0.03, 2.34, 37.44], [2.38, 4.7, 37.4], [2.38, 4.71, 34.13], [0.02, 2.35, 34.21], [0.03, 2.36, 31.02], [2.37, 0.0, 30.86]], "relaxed_positions_A": [[2.36, 0.0, 7.3], [4.71, 2.36, 8.71], [0.0, 4.71, 10.01], [2.35, 2.35, 10.01], [2.35, 0.0, 11.34], [0.0, 2.36, 12.6], [2.36, 0.0, 15.05], [0.0, 2.36, 16.34], [0.0, 0.0, 17.68], [2.36, 2.36, 17.68], [2.36, 0.0, 19.01], [0.0, 2.36, 20.3], [2.36, 0.0, 22.75], [0.0, 2.36, 24.03], [0.0, 4.71, 25.39], [2.36, 2.36, 25.39], [2.36, -0.0, 26.75], [0.0, 2.36, 27.86], [2.37, 4.71, 40.41], [0.01, 2.35, 40.57], [0.02, 2.35, 37.31], [2.36, 4.71, 37.27], [2.37, 4.71, 34.09], [0.01, 2.35, 34.17], [0.01, 2.35, 31.08], [2.37, -0.01, 30.87]], "largest_force_eV_per_A": 0.014}, "notes_on_the_results": {"warnings": ["NdSb has few states at its Fermi level, which its faces, strain or doping can therefore move, and it's calculated without spin–orbit coupling."]}, "run_times": ["structure search with the learned potential PET-MAD and D3 (26 atoms): 60 s on 16 vCPUs (AMD EPYC).", "r²SCAN+rVV10 potentials and edges of a bulk crystal in our DFT code (6 atoms): 5 s on 16 vCPUs (Intel Xeon).", "HSE06 band edges of a bulk crystal in our DFT code (6 atoms): 8 s on 16 vCPUs (AMD EPYC).", "r²SCAN+rVV10 relaxation of a slab in our DFT code, 3 runs (8 to 26 atoms): 17 to 40 s each on 16 vCPUs (AMD EPYC, Intel Xeon).", "r²SCAN+rVV10 single point of a slab in our DFT code, 3 runs (8 to 26 atoms): 25 to 83 s each on 16 vCPUs (AMD EPYC)."]}